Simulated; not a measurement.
{"series": "Thermal ALD from TiCl4 and SiH2I2", "what_changes": "the film or its face", "about": "These values are gathered from the members' own records, and the series may have further members that aren't given here. A pair of members is compared in the methods that have both. The methods disagree on it if two put it in opposite orders, each by more than any stated margin, and it's otherwise too close to tell if one is within that margin. Signs are counted likewise. A percentage is null where the mean size is within the margin. Agreement between methods doesn't show that they're right.", "quantities": [{"quantity": "the width of the film's window of self-limited growth up to 400 °C, in K (25 for each temperature in it)", "methods_and_checks": ["Our own mean-field simulations of thermal ALD on one face of the film, every 25 °C from 50 to 650 °C, with rate constants from plane-wave DFT: rev-vdW-DF2's structures and vibrations, and each functional's single points. Doses are 10 Pa of the precursor for 2 s and 100 Pa of each co-reactant for 10 s. optB88-vdW is close kin to rev-vdW-DF2, and RPBE has no dispersion, which can give a molecule a false barrier to landing. The model has only the film's own surface and buries free carbon only where a quantity says so, so it can miss the decomposition that ends a real window. It assumes that by-products never return, so that an uphill cycle can run, that a dose of Si or B limits itself, and that just one layer of a compound film can react in a cycle, and mixes freely. It also assumes that H and a co-reactant's own species don't crowd the precursor's, though in DFT's layers they do. Many windows rest on that, so a note gives rev-vdW-DF2's value with shared crowding where it differs. Each cycle has its own list of steps, whose choice can change a carbon-bearing precursor's growth hundreds of times, and decide whether there is any. A full layer can jam, since a step's products need their whole size in it, which can give a false lack of growth. Growth can be very sensitive to those sizes: making one residue 7% smaller cut one cycle's a hundredfold, and giving fragments that differ only in H their own sizes, in place of one, moved some onsets by over 200 K, in several functionals alike. Growth counts as the film's where it's near its composition, the precursor doesn't go on depositing with its residues, and no one foreign solid stays favoured, with over one atom a nm² of its foreign elements on the face, through all the doses (in unlimited growth, the precursor's) of the last cycle, or of most of the last ones where they swing. One usually is after some dose, so a real film may be impure. Growth doesn't count as self-limited where a longer dose of the precursor, or of a co-reactant with Al or Zn, was found to raise the deposit steeply, to several layers. All four functionals put every checked deposition from a halide, a carbonyl or RuO4 too far uphill, by about half of its enthalpy's mean size, so a lack of growth, or etching, may be false even where they agree. This model missed our pass mark against published processes (70% of each outcome right, and temperatures within 50 K, better than guessing their median and 75% in order). So did an earlier version, whose cases guided its changes. It ran at its own doses, on flat faces, and is fitted to no case, but wasn't built blind to any. Growth counted, self-limited or not, at any temperature that the paper tried, unless one foreign solid stayed favoured. The figures are rev-vdW-DF2's. Its new cases are too few for a pass. Of 6 processes that grew the metal, it grew it in 3, but all of those are just old cases with one more dose. In 6 that grew an oxide or a nitride, it grew no metal, but nothing else either. For 7 precursors, its temperatures of decomposition were a mean 219 K from the published ones (42% of the absolute temperature; +162 K with its sign), or 120 K (23%; +40 K) if their carbon can become graphite, against 85 K for guessing their median. Many of the published ones are only upper bounds, and one is disputed. On the old cases, which are no test of the changes, it grew the metal in 19 of the 24 that did (RPBE in 4, and rev-vdW-DF2 in 2 if every adsorbate crowds every other), and wrongly in 3 of the 11 that didn't. It was off by 78 K (16%; +58 K) in 18 lowest reported temperatures of growth, against 47 K for guessing, and by 267 K (50%; +255 K) in 8 of decomposition, or 126 K (24%; +37 K) with graphite, against 86 K. Temperatures outside 50 to 650 °C count as those ends, and without graphite 9 of the 15 precursors didn't decompose below 650 °C. Most of the processes that grew the metal burn the ligands of Ru, Rh or Ir, and none confirms the model's growth from a chloride, or of a silicide or an aluminide. The model also missed our pass mark on published processes for Co, Cu, Ni, Pt, W and four nitrides, with no silicide or aluminide among them. They were listed beforehand, but the model was then changed after runs on closely related cycles, and a few weren't calculated. In rev-vdW-DF2 it grew the metal in 13 of 15 that did (7 if every adsorbate crowds every other, and 4 in RPBE), though two of those were only a Cu precursor's own decomposition. The count stayed at 13 until more of nitrogen's steps were added, which made it 14, but that came after these results had been seen, so the gain is no test. It grew the metal in just 2 of 12 more that had been set aside as poorer tests. It grew a conducting nitride in 2 of 10 that did, and only from 450 °C. Of 28 that gave an oxide, another nitride or nothing, it wrongly grew the conductor in 11 (4 with that crowding), and nothing in 14. With O₂ or O₃ as the only co-reactant, all 12 processes of Co, Cu, Ni and W really gave oxides, but it gave the metal in 7. It was off by a mean 122 K (23% of the absolute temperature; +89 K with its sign) in 11 lowest reported temperatures of growth, most of all on the nitrides, against 79 K for guessing their median. In 11 temperatures of decomposition, many only bounds and none on Cu or Ni, it was off by 264 K (51%; +264 K), or 135 K (26%; +84 K) with graphite, against 66 K. Those figures count as 650 °C the 2 that didn't grow below that, and the 7 that didn't decompose (1 with graphite)."], "members": [{"member": "C49-TiSi₂(021)", "rev-vdW-DF2": 0.0, "r²SCAN+rVV10": 0.0, "optB88-vdW": 0.0, "RPBE": 0.0}, {"member": "C54-TiSi₂(111)", "note": "Near or below the simulated amounts of Si*, DFT's layers rebuild the face or react, so their saturation is unsure, and a real face may go on reacting.", "rev-vdW-DF2": 0.0, "r²SCAN+rVV10": 0.0, "optB88-vdW": 0.0, "RPBE": 0.0}, {"member": "C54-TiSi₂(131)", "note": "Whether the film grows up to 400 °C in rev-vdW-DF2 is reversed if a metal atom can join or leave the film with one halogen, as at a kink.", "rev-vdW-DF2": 0.0, "r²SCAN+rVV10": 0.0, "optB88-vdW": 0.0}, {"member": "TiSi(210)", "note": "TiCl3 leaves as fast as its vapour pressure in the model allows at 225 °C in optB88-vdW. That rate is an upper bound, and the pressure can be several powers of ten off, so any etching, onset or end of growth there is unsure.", "rev-vdW-DF2": 0.0, "r²SCAN+rVV10": 0.0, "optB88-vdW": 0.0, "RPBE": 0.0}, {"member": "Ti₅Si₃(0001)", "note": "TiCl3 leaves as fast as its vapour pressure in the model allows at 225 °C in optB88-vdW. That rate is an upper bound, and the pressure can be several powers of ten off, so any etching, onset or end of growth there is unsure. Up to 400 °C the film is etched as TiI4 (which is assumed to be as volatile as TiBr4) in only some functionals (250 to 300 and 350 to 400 °C in optB88-vdW; 200 to 300 °C in RPBE), so that may be their error. Up to 400 °C the film is etched as TiCl3 in only some functionals (325 to 400 °C in RPBE), so that may be their error.", "rev-vdW-DF2": 0.0, "r²SCAN+rVV10": 0.0, "optB88-vdW": 0.0, "RPBE": 0.0}]}]}